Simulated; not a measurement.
{"material": "Pnma ThSe₂(100) on P-4m2 InGaSb₂(001) [zincblende (100)]", "family": "junctions of semiconductors and insulators", "design": {"substrate": "InGaSb2", "film": "ThSe2", "fit": 1}, "method": "One abrupt interface between two stoichiometric slabs in vacuum, at 0 K, with the film strained to the substrate. Indices are on the axes of each space group's standard setting. Each crystal was relaxed beforehand in r²SCAN+rVV10 in VASP. The learned potential PET-MAD ranked its faces and endings, and with D3 chose the arrangement, and but for magnetic metals and some other magnets set the film's thinning and inner displacements and each slab's far face, which DFT holds as they are. r²SCAN+rVV10 in our DFT code (PAW, 480 eV, dipole correction) relaxed up to 6 Å on each side of the interface, and the same atoms of each slab alone, for up to three pairs of endings. The values are those of the pair with the highest work of separation less the cost of its two cuts, which is the potential's less what the bare slabs gain in DFT. Band edges are those of the unstrained bulk crystals in HSE06, plus any spin–orbit shift from r²SCAN in VASP, lined up by the atoms' potentials in each slab's middle, and followed to the interface along any field there.", "check_against_measurements": {"summary": "The valence offsets were compared with published measurements on 103 pairs, whatever face was measured, and the conduction offsets on 40, many of them derived from measured gaps. They were 0.91 and 0.93 eV off (root mean square). Half of the valence offsets were within 0.38 eV, but 19 missed by over 1 eV, and the worst by 3.9 eV. Sorted afterwards, those with a face that is said to be made neutral by a partly filled plane, or with a warning of a field, did no better than predicting no change, and those with a gap of over 6 eV were about 1.2 eV off. The work and the dipole are unchecked. About a fifth of the library was added after this comparison: most of its magnets, ordered alloys and semimetals, every crystal of over 24 atoms, and those with Pr, Nd or a noble gas.", "properties": {"valence offset": {"bar": "missed, with a mean error in a change of 0.92 eV, against a bar of 0.35 and 1.76 for predicting no change", "least_change_taken_as_resolved": "0.95 eV"}, "conduction offset": {"bar": "missed, with a mean error in a change of 0.70 eV, against a bar of 0.35 and 1.42 for predicting no change", "least_change_taken_as_resolved": "0.95 eV"}}}, "warnings": ["Under this face, InGaSb₂'s ordered cell has planes with unlike shares of In and Ga, where a random alloy's are alike. So its bare levels and the values belong to this ordering and ending, and needn't be the alloy's.", "InGaSb₂ is a small ordered cell, which stands for a crystal whose mixed atoms are usually disordered. Its gap and band edges may differ from a random one's by a few tenths of an eV.", "Nothing tests how far the two crystals would react in time, or whether this interface could be grown. Other faces, endings or oxygen contents can give very different values."], "caution": "Some of these results are doubtful; see the notes after them.", "substrate": {"formula": "InGaSb2", "space_group": "P-4m2", "lattice_lengths_A": [4.445, 4.445, 6.388], "face": "(001)", "cells_in_the_ending": 2, "outer_planes_before_relaxing": "In, Sb₂ at 1.7 Å", "on_the_relaxed_bare_face": "each element's outermost atom lies at a depth of 0.0 Å for In, 0.2 Å for Sb and 1.8 Å for Ga", "hse06_gap_eV": 0.11, "r2scan_rvv10_gap_without_spin_orbit_coupling_eV": 0.06, "spin_orbit_coupling_included": true, "bare_ionisation_energy_eV": 4.17, "bare_electron_affinity_eV": 4.06}, "film": {"formula": "ThSe2", "space_group": "Pnma", "lattice_lengths_A": [7.611, 4.432, 9.085], "face": "(100)", "cells_in_the_ending": 1, "outer_planes_before_relaxing": "Se, Se at 1.3 Å, Th₂ at 2.1 Å, Se at 3.0 Å", "on_the_relaxed_bare_face": "each element's outermost atom lies at a depth of 0.0 Å for Se and 1.7 Å for Th", "note": "The lattice lengths are the unstrained crystal's, and the bare levels the strained film's.", "hse06_gap_eV": 1.05, "r2scan_rvv10_gap_without_spin_orbit_coupling_eV": 0.93, "spin_orbit_coupling_included": true, "bare_ionisation_energy_eV": 6.29, "bare_electron_affinity_eV": 5.24}, "fit": "2 cells of ThSe₂(100) on 4 of InGaSb₂(001), with [001] along [010], in 79.0 Å² and 136 atoms; the film is strained by +0.3% and −2.2% in the plane and +1.0% along its normal", "values": {"valence_offset_eV": -1.42, "conduction_offset_eV": -0.48, "work_of_separation_J_per_m2": 0.5, "shortest_distance_across_A": 2.77, "interface_dipole_eV": 0.7, "alignment": "a broken gap (type III), with the lower conduction edge in ThSe₂ and the higher valence edge in InGaSb₂"}, "standard_errors": {"valence_offset_eV": 0.2, "conduction_offset_eV": 0.2, "interface_dipole_eV": 0.2}, "definitions": {"valence_offset_eV": "The film's valence edge less the substrate's.", "conduction_offset_eV": "The film's conduction edge less the substrate's.", "work_of_separation_J_per_m2": "The energy to part the interface into two relaxed slabs, with the film still strained.", "shortest_distance_across_A": "The shortest distance between an atom of the substrate and one of the film.", "interface_dipole_eV": "How far joining raises the film's levels against the substrate's, from where a common vacuum level puts them.", "standard_errors": "Rough allowances for tied endings, a field in a slab, charge in r²SCAN's bands or a semimetal's gap on the k-mesh. They aren't statistical, and leave out the method's own error."}, "search": ["the learned potential PET-MAD, with D3's dispersion, relaxed 32 placings of 2 pairs of endings, and has a work of separation of 0.51 J/m² for this one", "InGaSb₂(001) is made neutral by a partly filled outer plane, and ends, before relaxing and in 2 cells of its face, in In, Sb₂ at 1.7 Å", "ThSe₂ ends, before relaxing and in one cell of its face, in Se, Se at 1.3 Å, Th₂ at 2.1 Å, Se at 3.0 Å", "InGaSb₂'s indices are on its ordered cell's axes, and its (001) is the (100) face of its parent zincblende"], "other_endings": ["in the same DFT with InGaSb₂ ending in Ga, Sb₂ at 1.5 Å, which ranks 0.10 J/m² behind: valence offset −1.45 eV, conduction offset −0.51 eV, dipole +0.48 eV and work of separation 0.37 J/m², with a bare ionisation energy of 4.36 eV for InGaSb₂ and Se–Ga nearest across (its joined cell's furthest atom, of Ga, moved 1.13 Å; less sure, for charge in r²SCAN's own bands and a rearranged bare slab)"], "bonding": "shortest distance across 2.77 Å (Se–In, the film's atom first); contacts within 1.17 times their covalent radii and 0.7 Å of both atoms' shortest: Se–In 2.5 per nm² at 2.77–2.91 Å, Th–In 1.3 per nm² at 3.33 Å", "structure": {"cell_A": [[0.0, 8.889, 0.0], [-8.889, 0.0, 0.0], [0.0, 0.0, 61.44]], "symbols": "In Sb Sb Ga Ga Sb Sb In In Sb Sb Ga Ga Sb Sb In In Sb Sb Ga Ga Sb Sb In In Sb Sb Ga Ga Sb Sb In In Sb Sb Ga Ga Sb Sb In In Sb Sb Ga Ga Sb Sb In In Sb Sb Ga Ga Sb Sb In In Sb Sb Ga Ga Sb Sb In Se Se Th Th Se Se Se Se Th Th Se Se Se Se Th Th Se Se Se Se Th Th Se Se Se Se Th Th Se Se Se Se Th Th Se Se Se Se Th Th Se Se Se Se Th Th Se Se Se Se Th Th Se Se Se Se Th Th Se Se Se Se Th Th Se Se Se Se Th Th Se Se", "substrate_atoms": 64, "positions_from_the_learned_potential_A": [[-0.0, 0.01, 6.52], [-0.0, 6.23, 6.67], [-0.0, 2.68, 6.67], [-2.23, 6.67, 8.22], [-2.23, 2.23, 8.22], [-6.64, 4.45, 9.75], [-2.24, 4.45, 9.75], [0.0, 0.0, 11.44], [0.0, 4.44, 11.44], [0.0, 6.67, 13.15], [0.0, 2.22, 13.15], [-2.22, 6.67, 14.64], [-2.22, 2.22, 14.64], [-6.67, 4.44, 16.12], [-2.22, 4.44, 16.12], [0.0, 0.0, 17.83], [0.0, 4.44, 17.83], [0.0, 6.67, 19.54], [0.0, 2.22, 19.54], [-2.22, 6.67, 21.03], [-2.22, 2.22, 21.03], [-6.67, 4.44, 22.51], [-2.22, 4.44, 22.51], [0.0, 0.0, 24.22], [0.0, 4.44, 24.22], [-0.0, 6.69, 25.82], [-0.01, 2.2, 25.83], [-2.14, 6.73, 27.42], [-2.12, 2.1, 27.45], [-7.42, 4.44, 28.76], [-1.47, 4.43, 28.75], [-0.02, 4.86, 31.28], [-4.45, 4.46, 6.52], [-4.45, 1.78, 6.67], [-4.45, 7.13, 6.67], [-6.67, 2.23, 8.22], [-6.67, 6.67, 8.22], [-2.2, 0.0, 9.75], [-6.69, 0.01, 9.75], [-4.44, 4.44, 11.44], [-4.44, 0.0, 11.44], [-4.44, 2.22, 13.15], [-4.44, 6.67, 13.15], [-6.67, 2.22, 14.64], [-6.67, 6.67, 14.64], [-2.22, 0.0, 16.12], [-6.67, 0.0, 16.12], [-4.44, 4.44, 17.83], [-4.44, 0.0, 17.83], [-4.44, 2.22, 19.54], [-4.44, 6.67, 19.54], [-6.67, 2.22, 21.03], [-6.67, 6.67, 21.03], [-2.22, 0.0, 22.51], [-6.67, 0.0, 22.51], [-4.44, 4.44, 24.22], [-4.44, 0.0, 24.22], [-4.45, 2.24, 26.02], [-4.45, 6.63, 26.0], [-6.78, 2.12, 27.44], [-6.76, 6.74, 27.42], [-1.78, 8.84, 29.01], [-7.11, 8.86, 29.01], [-4.44, 0.33, 29.8], [-2.21, 5.39, 54.92], [-4.43, 8.18, 54.32], [-2.21, 0.09, 52.78], [-4.43, 5.07, 53.19], [-2.21, 2.92, 52.57], [-2.21, 6.49, 51.31], [-4.43, 0.65, 50.72], [-4.43, 4.12, 50.18], [-2.21, 2.43, 49.2], [-4.43, 6.87, 49.18], [-2.21, 8.56, 48.33], [-2.21, 4.97, 47.5], [-4.43, 2.05, 47.04], [-4.43, 7.35, 46.21], [-2.21, 0.15, 45.36], [-4.43, 4.6, 45.34], [-2.21, 2.91, 44.49], [-2.21, 6.5, 43.66], [-4.43, 0.53, 43.2], [-4.43, 4.12, 42.37], [-2.21, 2.43, 41.52], [-4.43, 6.87, 41.5], [-2.21, 8.56, 40.65], [-2.21, 4.97, 39.82], [-4.43, 2.05, 39.35], [-4.43, 7.35, 38.53], [-2.21, 0.15, 37.68], [-4.43, 4.57, 37.66], [-2.23, 2.89, 36.69], [-2.2, 6.39, 36.1], [-4.44, 0.6, 35.51], [-4.43, 4.1, 34.29], [-2.19, 2.02, 33.75], [-4.44, 6.95, 34.17], [-2.27, 7.98, 32.61], [-4.43, 2.13, 31.77], [-6.65, 5.39, 54.92], [-8.88, 8.18, 54.32], [-6.66, 0.09, 52.78], [-8.88, 5.07, 53.19], [-6.65, 2.92, 52.57], [-6.66, 6.49, 51.31], [-8.88, 0.65, 50.72], [-8.88, 4.12, 50.18], [-6.66, 2.43, 49.2], [-8.88, 6.87, 49.18], [-6.66, 8.56, 48.33], [-6.66, 4.97, 47.5], [-8.88, 2.05, 47.04], [-8.88, 7.35, 46.21], [-6.66, 0.15, 45.36], [-8.88, 4.6, 45.34], [-6.66, 2.91, 44.49], [-6.66, 6.5, 43.66], [-8.88, 0.53, 43.2], [-8.88, 4.12, 42.37], [-6.66, 2.43, 41.52], [-8.88, 6.87, 41.5], [-6.66, 8.56, 40.65], [-6.66, 4.97, 39.82], [-8.88, 2.05, 39.35], [-8.88, 7.35, 38.53], [-6.66, 0.15, 37.68], [-8.88, 4.57, 37.66], [-6.64, 2.89, 36.69], [-6.67, 6.39, 36.1], [-8.88, 0.54, 35.46], [-8.87, 4.05, 34.53], [-6.68, 2.02, 33.75], [-8.88, 6.86, 34.01], [-6.61, 7.98, 32.62], [-8.88, 2.03, 31.82]], "relaxed_positions_A": [[-0.0, 0.01, 6.52], [-0.0, 6.23, 6.67], [-0.0, 2.68, 6.67], [-2.23, 6.67, 8.22], [-2.23, 2.23, 8.22], [-6.64, 4.45, 9.75], [-2.24, 4.45, 9.75], [0.0, 0.0, 11.44], [0.0, 4.44, 11.44], [0.0, 6.67, 13.15], [0.0, 2.22, 13.15], [-2.22, 6.67, 14.64], [-2.22, 2.22, 14.64], [-6.67, 4.44, 16.12], [-2.22, 4.44, 16.12], [0.0, 0.0, 17.83], [0.0, 4.44, 17.83], [0.0, 6.67, 19.54], [0.0, 2.22, 19.54], [-2.22, 6.67, 21.03], [-2.22, 2.22, 21.03], [-6.67, 4.44, 22.51], [-2.22, 4.44, 22.51], [0.0, 0.0, 24.22], [0.0, 4.44, 24.22], [-0.0, 6.69, 25.83], [-0.0, 2.2, 25.85], [-2.13, 6.75, 27.42], [-2.12, 2.11, 27.46], [-7.41, 4.46, 28.78], [-1.48, 4.46, 28.78], [0.0, 4.92, 31.26], [-4.45, 4.46, 6.52], [-4.45, 1.78, 6.67], [-4.45, 7.13, 6.67], [-6.67, 2.23, 8.22], [-6.67, 6.67, 8.22], [-2.2, 0.0, 9.75], [-6.69, 0.01, 9.75], [-4.44, 4.44, 11.44], [-4.44, 0.0, 11.44], [-4.44, 2.22, 13.15], [-4.44, 6.67, 13.15], [-6.67, 2.22, 14.64], [-6.67, 6.67, 14.64], [-2.22, 0.0, 16.12], [-6.67, 0.0, 16.12], [-4.44, 4.44, 17.83], [-4.44, 0.0, 17.83], [-4.44, 2.22, 19.54], [-4.44, 6.67, 19.54], [-6.67, 2.22, 21.03], [-6.67, 6.67, 21.03], [-2.22, 0.0, 22.51], [-6.67, 0.0, 22.51], [-4.44, 4.44, 24.22], [-4.44, 0.0, 24.22], [-4.45, 2.24, 26.03], [-4.45, 6.65, 26.0], [-6.77, 2.11, 27.46], [-6.76, 6.75, 27.42], [-1.72, 8.85, 29.05], [-7.16, 8.86, 29.04], [-4.44, 0.27, 29.74], [-2.21, 5.36, 54.9], [-4.43, 8.15, 54.31], [-2.21, 0.06, 52.76], [-4.43, 5.04, 53.17], [-2.21, 2.89, 52.56], [-2.21, 6.46, 51.3], [-4.44, 0.61, 50.7], [-4.44, 4.08, 50.17], [-2.21, 2.4, 49.19], [-4.44, 6.84, 49.17], [-2.21, 8.53, 48.32], [-2.21, 4.94, 47.49], [-4.44, 2.02, 47.03], [-4.44, 7.32, 46.2], [-2.21, 0.12, 45.35], [-4.44, 4.56, 45.32], [-2.21, 2.88, 44.47], [-2.21, 6.46, 43.65], [-4.44, 0.5, 43.18], [-4.44, 4.09, 42.35], [-2.21, 2.4, 41.51], [-4.44, 6.84, 41.48], [-2.21, 8.53, 40.63], [-2.21, 4.94, 39.8], [-4.44, 2.02, 39.34], [-4.44, 7.32, 38.51], [-2.21, 0.12, 37.66], [-4.44, 4.54, 37.61], [-2.23, 2.85, 36.68], [-2.22, 6.39, 36.09], [-4.44, 0.54, 35.5], [-4.44, 4.08, 34.37], [-2.2, 2.02, 33.71], [-4.44, 6.9, 34.12], [-2.26, 8.03, 32.67], [-4.44, 2.12, 31.8], [-6.66, 5.36, 54.9], [-8.88, 8.15, 54.31], [-6.66, 0.06, 52.76], [-8.88, 5.04, 53.17], [-6.65, 2.89, 52.56], [-6.66, 6.46, 51.3], [-8.88, 0.61, 50.7], [-8.88, 4.08, 50.17], [-6.66, 2.4, 49.19], [-8.88, 6.84, 49.17], [-6.66, 8.53, 48.32], [-6.66, 4.94, 47.49], [-8.88, 2.02, 47.03], [-8.88, 7.32, 46.2], [-6.66, 0.12, 45.35], [-8.88, 4.56, 45.32], [-6.66, 2.88, 44.47], [-6.66, 6.46, 43.65], [-8.88, 0.5, 43.18], [-8.88, 4.09, 42.35], [-6.66, 2.4, 41.51], [-8.88, 6.84, 41.48], [-6.66, 8.53, 40.63], [-6.66, 4.94, 39.8], [-8.88, 2.02, 39.34], [-8.88, 7.32, 38.51], [-6.66, 0.12, 37.66], [-8.88, 4.53, 37.62], [-6.64, 2.85, 36.68], [-6.66, 6.39, 36.09], [-8.88, 0.49, 35.46], [-8.88, 4.04, 34.55], [-6.67, 2.02, 33.71], [-8.88, 6.81, 33.99], [-6.62, 8.03, 32.67], [-8.88, 2.07, 31.85]], "largest_force_eV_per_A": 0.043}, "notes_on_the_results": {"warnings": ["InGaSb₂'s bare levels, and so the dipole, are those of its partly filled plane, and may be far from a real surface's. So may the line-up, where the crystals hardly bond.", "r²SCAN inverts InGaSb₂'s bands, at least with spin–orbit coupling, so its shifts are those of its p and s levels at Γ, which were told apart once beforehand. Its edges are less sure for that.", "In r²SCAN's narrower gaps the two crystals' bands overlap, so charge that passes between them may make the offsets too small.", "Alone, the slab of InGaSb₂ has rearranged, moving an atom of In by 1.4 Å. Its bare levels are that slab's, and the work is measured against it."]}, "run_times": ["structure search with the learned potential PET-MAD and D3 (136 atoms): 184 s on 16 vCPUs (Intel Xeon).", "r²SCAN+rVV10 potentials and edges of a bulk crystal in our DFT code, 2 runs (4 to 12 atoms): 4 to 7 s each on 16 vCPUs (AMD EPYC).", "HSE06 band edges of a bulk crystal in our DFT code, 2 runs (4 to 12 atoms): 6 to 12 s each on 16 vCPUs (AMD EPYC).", "r²SCAN+rVV10 relaxation of a slab in our DFT code, 5 runs (64 to 136 atoms): 102 to 801 s each on 16 vCPUs (Intel Xeon).", "r²SCAN+rVV10 single point of a slab in our DFT code, 2 runs (136 atoms): 394 to 449 s each on 60 vCPUs (Intel Xeon).", "r²SCAN+rVV10 single point of a slab in our DFT code, 3 runs (64 to 72 atoms): 81 to 180 s each on 16 vCPUs (AMD EPYC, Intel Xeon)."]}